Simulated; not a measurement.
{"material": "P6₃/mmc Cr₂AlC(0001) on Im-3 IrAs₃(110)", "family": "metals on semiconductors and insulators", "design": {"substrate": "IrAs3", "film": "Cr2AlC", "fit": 1}, "method": "One abrupt interface between two stoichiometric slabs in vacuum, at 0 K, with the film strained to the substrate. Indices are on the axes of each space group's standard setting. Each crystal was relaxed beforehand in r²SCAN+rVV10 in VASP. The learned potential PET-MAD ranked its faces and endings, and with D3 chose the arrangement, and but for magnetic metals and some other magnets set the film's thinning and inner displacements and each slab's far face, which DFT holds as they are. r²SCAN+rVV10 in our DFT code (PAW, 480 eV, dipole correction) relaxed up to 6 Å on each side of the interface, and the same atoms of each slab alone, for up to three pairs of endings. The values are those of the pair with the highest work of separation less the cost of its two cuts, which is the potential's less what the bare slabs gain in DFT. Band edges are those of the unstrained bulk crystals in HSE06, plus any spin–orbit shift from r²SCAN in VASP, lined up by the atoms' potentials in each slab's middle, and followed to the interface along any field there.", "check_against_measurements": {"summary": "The barriers were compared with published measurements on 249 pairs, whatever face was measured and with a pair's two barriers related by its measured gap, and were 0.45 eV off for electrons and 0.53 for holes (root mean square), with the largest misses on wide gaps. Their differences between two substrates under one metal beat predicting none, though for electrons only narrowly without the gaps of over 5 eV, but those between two metals on one substrate didn't: they were 0.44 eV off against 0.38, though 70% of those measured at 0.2 eV or more had the right sign. The works were compared with those of 62 pairs, mostly from liquid drops on ceramics or glass and then raised by 28% (the median by which the solid metals' calculated surface energies exceed their liquids' measured surface tensions), and were 0.76 J/m² too high on average, most of all on nitrides, SiC and diamond, and their differences were worse than predicting none (1.04 against 0.54 J/m²). The dipole is unchecked. Where two metals' barriers were calculated to differ by 0.65 eV or more, the measured difference was typically a third of that, so a ranking of metals is the calculation's, and may not hold in real contacts. The 25 electron barriers that were calculated at 0.6 eV or less, with 1.5 eV or more for holes, were 0.5 eV too low on average. About a fifth of the library was added after this comparison: most of its magnets, ordered alloys and semimetals, every crystal of over 24 atoms, and those with Pr, Nd or a noble gas. Eleven electron barriers with those metals, seven of them Cr's, were then 0.77 eV off, or 0.43 without Cr on BN, which was 2.2 eV too low. Three more were stopped unfinished.", "properties": {"electron barrier": {"bar": "missed, with an error in a change of substrate of 0.63 eV, against a bar of 0.40 and 1.31 for predicting no change", "least_change_taken_as_resolved": "0.65 eV"}, "hole barrier": {"bar": "missed, with an error in a change of substrate of 0.80 eV, against a bar of 0.40 and 1.71 for predicting no change", "least_change_taken_as_resolved": "0.8 eV"}}, "failed": {"a barrier's change between two metals on one substrate": "an error of 0.44 eV, against a bar of 0.40 and 0.38 for predicting no change", "work of separation": "an error in a change of 1.04 J/m², against a bar of 0.45 and 0.54 for predicting no change"}}, "known_limit": "Against measurements of liquid metals on crystals with a gap, this method's works of separation did worse than predicting no change. They are those of ideal, clean faces, and can be many times the measured ones, above all on diamond, SiC and nitrides.", "warnings": ["Cr₂AlC is taken to have no magnetic order, and so has no spin here, whether or not r²SCAN would give it a moment.", "Nothing tests how far the two crystals would react in time, or whether this interface could be grown. Other faces, endings or oxygen contents can give very different values."], "caution": "Some of these results are doubtful; see the notes after them.", "substrate": {"formula": "IrAs3", "space_group": "Im-3", "lattice_lengths_A": [8.492, 8.492, 8.492], "face": "(110)", "cells_in_the_ending": 1, "outer_planes_before_relaxing": "Ir, As₂ at 0.9 Å, As at 1.2 Å, As₂ at 2.1 Å (the cut goes through a plane of Ir₂, and leaves it partly filled, with Ir)", "on_the_relaxed_bare_face": "each element's outermost atom lies at a depth of 0.0 Å for Ir and 0.2 Å for As", "hse06_gap_eV": 0.73, "r2scan_rvv10_gap_without_spin_orbit_coupling_eV": 0.4, "spin_orbit_coupling_included": true, "bare_ionisation_energy_eV": 4.58, "bare_electron_affinity_eV": 3.85}, "film": {"formula": "Cr2AlC", "space_group": "P6_3/mmc", "lattice_lengths_A": [2.824, 2.824, 12.603], "face": "(0001)", "cells_in_the_ending": 1, "outer_planes_before_relaxing": "Cr, C at 1.1 Å, Cr at 2.1 Å", "on_the_relaxed_bare_face": "each element's outermost atom lies at a depth of 0.0 Å for Cr, 1.0 Å for C and 4.2 Å for Al", "note": "The lattice lengths are the unstrained crystal's, and the bare levels the strained film's.", "bare_work_function_eV": 4.74}, "fit": "15 cells of Cr₂AlC(0001) on 2 of IrAs₃(110), with [4-510] along [1-1-1], in 102.0 Å² and 248 atoms; the film is strained by +0.2% and −1.8% in the plane and +0.3% along its normal", "values": {"electron_barrier_eV": 1.04, "hole_barrier_eV": -0.32, "work_of_separation_J_per_m2": 3.49, "shortest_distance_across_A": 2.33, "interface_dipole_eV": -0.16}, "standard_errors": {"electron_barrier_eV": 0.32, "hole_barrier_eV": 0.32, "interface_dipole_eV": 0.32}, "definitions": {"electron_barrier_eV": "The substrate's conduction edge less the Fermi level.", "hole_barrier_eV": "The Fermi level less the substrate's valence edge.", "work_of_separation_J_per_m2": "The energy to part the interface into two relaxed slabs, with the film still strained.", "shortest_distance_across_A": "The shortest distance between an atom of the substrate and one of the film.", "interface_dipole_eV": "How far joining raises the film's levels against the substrate's, from where a common vacuum level puts them.", "standard_errors": "Rough allowances for tied endings, a field in a slab, charge in r²SCAN's bands or a semimetal's gap on the k-mesh. They aren't statistical, and leave out the method's own error."}, "search": ["the learned potential PET-MAD, with D3's dispersion, relaxed 64 placings of 4 pairs of endings, and has a work of separation of 3.44 J/m² for this one", "IrAs₃ ends, before relaxing and in one cell of its face, in Ir, As₂ at 0.9 Å, As at 1.2 Å, As₂ at 2.1 Å (the cut goes through a plane of Ir₂, and leaves it partly filled, with Ir)", "Cr₂AlC ends, before relaxing and in one cell of its face, in Cr, C at 1.1 Å, Cr at 2.1 Å"], "other_endings": ["in the same DFT with IrAs₃ ending in IrAs, As₂ at 0.9 Å, As at 1.8 Å, As₂ at 2.1 Å (the cut goes through a plane of Ir₂As₂, and leaves it partly filled, with IrAs), which ranks 0.29 J/m² behind: electron barrier 0.84 eV, hole barrier −0.11 eV, dipole −0.08 eV and work of separation 3.41 J/m², with a bare ionisation energy of 4.71 eV for IrAs₃ and Cr–As nearest across (its joined cell's furthest atom, of As, moved 1.86 Å; less sure, for a field in a slab, a negative barrier, states deep in a bare slab's gap, a rearranged joined cell and a rearranged bare slab)", "in the same DFT with Cr₂AlC ending in Al, Cr at 2.1 Å, which ranks 0.90 J/m² behind: electron barrier 1.05 eV, hole barrier −0.32 eV, dipole −0.42 eV and work of separation 2.53 J/m², with a bare work function of 4.48 eV for Cr₂AlC and Al–Ir nearest across (its joined cell's furthest atom, of As, moved 1.26 Å; less sure, for charge in r²SCAN's own bands, a negative barrier, states deep in a bare slab's gap, a rearranged joined cell, a rearranged bare slab and the start of a reaction or of mixing)"], "bonding": "shortest distance across 2.33 Å (Cr–Ir, the film's atom first); contacts within 1.17 times their covalent radii and 0.7 Å of both atoms' shortest: Cr–Ir 5.9 per nm² at 2.33–2.95 Å, Cr–As 18.6 per nm² at 2.36–2.80 Å", "structure": {"cell_A": [[7.355, 0.0, 0.0], [2.452, 13.868, 0.0], [0.0, 0.0, 50.4]], "symbols": "Ir As As As As As As Ir Ir As As As As As As Ir Ir As As As As As As Ir Ir As As As As As As Ir Ir As As As As As As Ir Ir As As As As As As Ir Ir As As As As As As Ir Ir As As As As As As Ir Ir As As As As As As Ir Ir As As As As As As Ir Ir As As As As As As Ir Ir As As As As As As Ir Ir As As As As As As Ir Ir As As As As As As Ir Ir As As As As As As Ir Ir As As As As As As Ir Al Cr C Cr Al Cr C Cr Al Cr C Cr Al Cr C Cr Al Cr C Cr Al Cr C Cr Al Cr C Cr Al Cr C Cr Al Cr C Cr Al Cr C Cr Al Cr C Cr Al Cr C Cr Al Cr C Cr Al Cr C Cr Al Cr C Cr Al Cr C Cr Al Cr C Cr Al Cr C Cr Al Cr C Cr Al Cr C Cr Al Cr C Cr Al Cr C Cr Al Cr C Cr Al Cr C Cr Al Cr C Cr Al Cr C Cr Al Cr C Cr Al Cr C Cr Al Cr C Cr Al Cr C Cr", "substrate_atoms": 128, "positions_from_the_learned_potential_A": [[3.69, 0.1, 7.39], [2.46, 2.02, 7.9], [4.21, 3.75, 7.97], [7.44, 5.17, 8.22], [4.98, 0.22, 9.29], [6.2, 2.35, 9.22], [5.96, 6.21, 9.96], [3.73, 5.16, 10.06], [1.21, 1.76, 10.03], [1.5, 4.18, 10.11], [4.82, 3.27, 11.07], [3.38, 1.27, 11.02], [7.4, 5.17, 11.84], [7.38, 1.56, 12.19], [3.46, 6.38, 12.2], [6.13, 3.47, 13.08], [3.68, 0.0, 13.08], [4.87, 5.38, 13.95], [1.46, 0.55, 13.95], [4.87, 1.76, 14.29], [7.39, 3.67, 15.17], [1.46, 5.68, 15.17], [3.44, 2.76, 16.04], [1.23, 1.73, 16.08], [3.68, 5.2, 16.08], [6.36, 0.7, 16.12], [7.32, 6.74, 16.99], [5.9, 4.72, 16.99], [4.94, 1.71, 17.87], [2.49, 5.03, 18.21], [0.99, 2.91, 18.21], [3.68, 0.0, 19.08], [6.13, 3.47, 19.08], [2.42, 1.91, 19.95], [3.91, 4.02, 19.95], [7.32, 5.22, 20.3], [4.94, 0.2, 21.17], [6.36, 2.21, 21.17], [5.9, 6.23, 22.04], [3.68, 5.2, 22.09], [1.23, 1.73, 22.09], [1.46, 4.17, 22.13], [4.87, 3.27, 23.0], [3.44, 1.25, 23.0], [7.39, 5.18, 23.87], [7.39, 1.56, 24.22], [3.44, 6.38, 24.22], [6.13, 3.47, 25.09], [3.68, 0.0, 25.09], [4.86, 5.39, 25.93], [1.46, 0.54, 26.0], [4.82, 1.78, 26.28], [7.49, 3.63, 27.05], [1.56, 5.61, 27.08], [3.33, 2.77, 27.96], [1.12, 1.77, 28.08], [3.72, 5.22, 28.06], [6.28, 0.73, 28.11], [7.58, 6.64, 28.9], [6.05, 4.81, 28.7], [4.64, 1.64, 29.75], [3.19, 4.97, 30.48], [0.84, 2.59, 30.39], [5.8, 3.51, 30.6], [8.59, 7.03, 7.39], [7.36, 8.95, 7.9], [9.11, 10.69, 7.97], [4.99, 12.11, 8.22], [2.53, 7.16, 9.29], [3.75, 9.28, 9.22], [3.51, 13.14, 9.96], [8.63, 12.1, 10.06], [6.11, 8.69, 10.03], [6.4, 11.12, 10.11], [2.37, 10.21, 11.07], [8.29, 8.2, 11.02], [4.95, 12.1, 11.84], [4.93, 8.49, 12.19], [8.36, 13.31, 12.2], [3.68, 10.4, 13.08], [8.58, 6.93, 13.08], [2.42, 12.31, 13.95], [6.36, 7.49, 13.95], [2.42, 8.69, 14.29], [4.94, 10.6, 15.17], [6.36, 12.61, 15.17], [8.35, 9.7, 16.04], [6.13, 8.67, 16.08], [8.58, 12.13, 16.08], [3.91, 7.64, 16.12], [4.87, 13.67, 16.99], [3.44, 11.66, 16.99], [2.49, 8.64, 17.87], [7.39, 11.96, 18.21], [5.9, 9.85, 18.21], [8.58, 6.93, 19.08], [3.68, 10.4, 19.08], [7.32, 8.84, 19.95], [8.81, 10.95, 19.95], [4.87, 12.16, 20.3], [2.49, 7.13, 21.17], [3.91, 9.15, 21.17], [3.44, 13.17, 22.04], [8.58, 12.13, 22.09], [6.13, 8.67, 22.09], [6.36, 11.1, 22.13], [2.42, 10.2, 23.0], [8.35, 8.19, 23.0], [4.94, 12.11, 23.87], [4.94, 8.49, 24.22], [8.35, 13.32, 24.22], [3.68, 10.4, 25.09], [8.58, 6.93, 25.09], [2.42, 12.32, 25.95], [6.35, 7.48, 25.96], [2.37, 8.72, 26.38], [5.08, 10.59, 27.08], [6.47, 12.54, 27.09], [8.2, 9.78, 28.06], [6.09, 8.6, 28.07], [8.64, 12.17, 28.09], [3.83, 7.7, 28.21], [4.73, 13.28, 30.26], [3.54, 11.43, 29.01], [8.97, 9.33, 30.46], [8.03, 12.33, 30.45], [6.16, 8.29, 30.53], [4.0, 9.32, 30.12], [7.39, 0.99, 43.01], [6.85, 2.53, 40.83], [5.81, 1.29, 39.76], [7.39, 0.98, 38.67], [6.85, 2.5, 36.58], [7.42, 0.93, 34.47], [5.81, 1.28, 33.4], [6.93, 2.5, 32.46], [7.88, 3.76, 43.01], [7.34, 5.3, 40.83], [6.3, 4.06, 39.76], [7.88, 3.75, 38.67], [7.35, 5.28, 36.59], [7.92, 3.74, 34.5], [6.32, 4.08, 33.48], [7.29, 5.24, 32.34], [2.65, 1.91, 43.01], [2.11, 3.45, 40.83], [1.07, 2.21, 39.76], [2.65, 1.9, 38.67], [2.12, 3.41, 36.59], [2.7, 1.87, 34.43], [1.13, 2.2, 33.47], [2.11, 3.48, 32.27], [8.37, 6.53, 43.01], [7.83, 8.07, 40.83], [6.79, 6.84, 39.76], [8.37, 6.52, 38.67], [7.83, 8.06, 36.58], [8.36, 6.54, 34.46], [6.79, 6.82, 33.36], [7.81, 8.15, 32.27], [3.14, 4.68, 43.01], [2.6, 6.22, 40.83], [1.56, 4.99, 39.76], [3.14, 4.67, 38.67], [2.59, 6.21, 36.59], [3.12, 4.65, 34.52], [1.55, 4.98, 33.39], [2.64, 6.18, 32.41], [5.26, 2.83, 43.01], [4.72, 4.38, 40.83], [3.69, 3.14, 39.76], [5.27, 2.83, 38.67], [4.73, 4.35, 36.59], [5.27, 2.82, 34.5], [3.7, 3.13, 33.37], [4.68, 4.45, 32.43], [8.86, 9.31, 43.01], [8.32, 10.85, 40.83], [7.28, 9.61, 39.76], [8.86, 9.3, 38.67], [8.31, 10.84, 36.56], [8.85, 9.3, 34.48], [7.27, 9.61, 33.38], [8.33, 10.84, 32.3], [3.63, 7.46, 43.01], [3.09, 9.0, 40.83], [2.05, 7.76, 39.76], [3.63, 7.45, 38.67], [3.09, 9.01, 36.58], [3.61, 7.48, 34.54], [2.03, 7.76, 33.41], [3.09, 9.0, 32.42], [5.75, 5.61, 43.01], [5.21, 7.15, 40.83], [4.18, 5.91, 39.76], [5.76, 5.6, 38.67], [5.22, 7.14, 36.59], [5.77, 5.62, 34.51], [4.15, 5.95, 33.53], [5.2, 7.17, 32.37], [9.35, 12.08, 43.01], [8.81, 13.62, 40.83], [7.77, 12.38, 39.76], [9.35, 12.07, 38.67], [8.8, 13.6, 36.56], [9.38, 12.08, 34.43], [7.76, 12.39, 33.4], [8.76, 13.58, 32.32], [4.12, 10.23, 43.01], [3.58, 11.77, 40.83], [2.54, 10.53, 39.76], [4.12, 10.22, 38.67], [3.58, 11.77, 36.56], [4.12, 10.27, 34.47], [2.54, 10.56, 33.38], [3.62, 11.76, 32.18], [6.24, 8.38, 43.01], [5.7, 9.92, 40.83], [4.67, 8.69, 39.76], [6.25, 8.37, 38.67], [5.71, 9.91, 36.56], [6.28, 8.36, 34.48], [4.68, 8.68, 33.47], [5.65, 9.87, 32.35], [4.61, 13.0, 43.01], [1.62, 0.68, 40.83], [3.03, 13.31, 39.76], [4.61, 13.0, 38.67], [1.63, 0.65, 36.56], [4.62, 13.0, 34.38], [3.04, 13.3, 33.28], [1.59, 0.69, 32.24], [6.73, 11.16, 43.01], [6.19, 12.7, 40.83], [5.16, 11.46, 39.76], [6.74, 11.15, 38.67], [6.19, 12.68, 36.55], [6.71, 11.16, 34.43], [5.16, 11.49, 33.28], [6.21, 12.72, 32.17], [4.77, 0.06, 43.01], [4.23, 1.6, 40.83], [3.2, 0.36, 39.76], [4.78, 0.05, 38.67], [4.24, 1.58, 36.57], [4.74, 0.05, 34.42], [3.2, 0.37, 33.26], [4.31, 1.64, 32.24]], "relaxed_positions_A": [[3.69, 0.1, 7.39], [2.46, 2.02, 7.9], [4.21, 3.75, 7.97], [7.44, 5.17, 8.22], [4.98, 0.22, 9.29], [6.2, 2.35, 9.22], [5.96, 6.21, 9.96], [3.73, 5.16, 10.06], [1.21, 1.76, 10.03], [1.5, 4.18, 10.11], [4.82, 3.27, 11.07], [3.38, 1.27, 11.02], [7.4, 5.17, 11.84], [7.38, 1.56, 12.19], [3.46, 6.38, 12.2], [6.13, 3.47, 13.08], [3.68, 0.0, 13.08], [4.87, 5.38, 13.95], [1.46, 0.55, 13.95], [4.87, 1.76, 14.29], [7.39, 3.67, 15.17], [1.46, 5.68, 15.17], [3.44, 2.76, 16.04], [1.23, 1.73, 16.08], [3.68, 5.2, 16.08], [6.36, 0.7, 16.12], [7.32, 6.74, 16.99], [5.9, 4.72, 16.99], [4.94, 1.71, 17.87], [2.49, 5.03, 18.21], [0.99, 2.91, 18.21], [3.68, 0.0, 19.08], [6.13, 3.47, 19.08], [2.42, 1.91, 19.95], [3.91, 4.02, 19.95], [7.32, 5.22, 20.3], [4.94, 0.2, 21.17], [6.36, 2.21, 21.17], [5.9, 6.23, 22.04], [3.68, 5.2, 22.09], [1.23, 1.73, 22.09], [1.46, 4.17, 22.13], [4.87, 3.27, 23.0], [3.44, 1.25, 23.0], [7.39, 5.18, 23.87], [7.39, 1.56, 24.22], [3.44, 6.38, 24.22], [6.13, 3.47, 25.09], [3.68, 0.0, 25.09], [4.86, 5.38, 25.94], [1.45, 0.54, 26.01], [4.82, 1.77, 26.3], [7.47, 3.63, 27.08], [1.55, 5.62, 27.09], [3.34, 2.76, 28.0], [1.13, 1.77, 28.12], [3.72, 5.19, 28.07], [6.28, 0.73, 28.15], [7.58, 6.66, 28.92], [6.05, 4.81, 28.71], [4.67, 1.68, 29.81], [3.21, 4.97, 30.51], [0.88, 2.64, 30.4], [5.81, 3.57, 30.64], [8.59, 7.03, 7.39], [7.36, 8.95, 7.9], [9.11, 10.69, 7.97], [4.99, 12.11, 8.22], [2.53, 7.16, 9.29], [3.75, 9.28, 9.22], [3.51, 13.14, 9.96], [8.63, 12.1, 10.06], [6.11, 8.69, 10.03], [6.4, 11.12, 10.11], [2.37, 10.21, 11.07], [8.29, 8.2, 11.02], [4.95, 12.1, 11.84], [4.93, 8.49, 12.19], [8.36, 13.31, 12.2], [3.68, 10.4, 13.08], [8.58, 6.93, 13.08], [2.42, 12.31, 13.95], [6.36, 7.49, 13.95], [2.42, 8.69, 14.29], [4.94, 10.6, 15.17], [6.36, 12.61, 15.17], [8.35, 9.7, 16.04], [6.13, 8.67, 16.08], [8.58, 12.13, 16.08], [3.91, 7.64, 16.12], [4.87, 13.67, 16.99], [3.44, 11.66, 16.99], [2.49, 8.64, 17.87], [7.39, 11.96, 18.21], [5.9, 9.85, 18.21], [8.58, 6.93, 19.08], [3.68, 10.4, 19.08], [7.32, 8.84, 19.95], [8.81, 10.95, 19.95], [4.87, 12.16, 20.3], [2.49, 7.13, 21.17], [3.91, 9.15, 21.17], [3.44, 13.17, 22.04], [8.58, 12.13, 22.09], [6.13, 8.67, 22.09], [6.36, 11.1, 22.13], [2.42, 10.2, 23.0], [8.35, 8.19, 23.0], [4.94, 12.11, 23.87], [4.94, 8.49, 24.22], [8.35, 13.32, 24.22], [3.68, 10.4, 25.09], [8.58, 6.93, 25.09], [2.42, 12.31, 25.98], [6.35, 7.48, 25.96], [2.37, 8.73, 26.39], [5.08, 10.63, 27.11], [6.4, 12.66, 27.24], [8.18, 9.79, 28.07], [6.1, 8.6, 28.08], [8.63, 12.16, 28.11], [3.84, 7.68, 28.21], [4.71, 13.19, 30.32], [3.54, 11.39, 28.98], [8.96, 9.3, 30.49], [8.01, 12.34, 30.47], [6.16, 8.37, 30.55], [3.98, 9.29, 30.11], [7.39, 1.01, 43.0], [6.85, 2.55, 40.82], [5.82, 1.31, 39.76], [7.4, 1.0, 38.67], [6.86, 2.52, 36.58], [7.42, 0.96, 34.5], [5.83, 1.28, 33.38], [6.95, 2.49, 32.44], [7.88, 3.78, 43.0], [7.34, 5.32, 40.82], [6.31, 4.08, 39.76], [7.89, 3.77, 38.67], [7.36, 5.31, 36.59], [7.91, 3.77, 34.5], [6.3, 4.08, 33.45], [7.31, 5.26, 32.38], [2.65, 1.93, 43.0], [2.11, 3.47, 40.82], [1.08, 2.23, 39.76], [2.66, 1.92, 38.67], [2.12, 3.43, 36.59], [2.7, 1.9, 34.44], [1.13, 2.2, 33.47], [2.1, 3.5, 32.3], [8.37, 6.55, 43.0], [7.83, 8.09, 40.82], [6.8, 6.86, 39.76], [8.38, 6.54, 38.67], [7.84, 8.08, 36.59], [8.35, 6.57, 34.48], [6.79, 6.85, 33.38], [7.8, 8.16, 32.3], [3.14, 4.7, 43.0], [2.6, 6.24, 40.82], [1.57, 5.01, 39.76], [3.15, 4.7, 38.67], [2.59, 6.23, 36.59], [3.13, 4.68, 34.56], [1.56, 5.01, 33.43], [2.63, 6.2, 32.43], [5.27, 2.86, 43.0], [4.73, 4.4, 40.82], [3.69, 3.16, 39.76], [5.27, 2.85, 38.67], [4.74, 4.37, 36.59], [5.27, 2.83, 34.48], [3.7, 3.15, 33.38], [4.64, 4.49, 32.44], [8.86, 9.33, 43.0], [8.32, 10.87, 40.82], [7.29, 9.63, 39.76], [8.87, 9.32, 38.67], [8.32, 10.86, 36.57], [8.84, 9.33, 34.51], [7.27, 9.63, 33.4], [8.35, 10.86, 32.33], [3.63, 7.48, 43.0], [3.09, 9.02, 40.82], [2.06, 7.78, 39.76], [3.64, 7.47, 38.67], [3.09, 9.03, 36.59], [3.62, 7.5, 34.55], [2.04, 7.77, 33.42], [3.07, 9.03, 32.44], [5.76, 5.63, 43.0], [5.22, 7.17, 40.82], [4.18, 5.93, 39.76], [5.76, 5.62, 38.67], [5.23, 7.16, 36.6], [5.78, 5.62, 34.52], [4.15, 5.97, 33.54], [5.2, 7.21, 32.41], [9.35, 12.1, 43.0], [8.81, 13.64, 40.82], [7.78, 12.4, 39.76], [9.36, 12.09, 38.67], [8.81, 13.62, 36.57], [9.38, 12.09, 34.47], [7.79, 12.41, 33.42], [8.79, 13.58, 32.34], [4.12, 10.25, 43.0], [3.58, 11.79, 40.82], [2.55, 10.55, 39.76], [4.13, 10.24, 38.67], [3.59, 11.8, 36.58], [4.13, 10.28, 34.5], [2.56, 10.57, 33.4], [3.64, 11.81, 32.27], [6.25, 8.4, 43.0], [5.71, 9.94, 40.82], [4.67, 8.71, 39.76], [6.25, 8.39, 38.67], [5.72, 9.94, 36.58], [6.27, 8.39, 34.52], [4.67, 8.71, 33.48], [5.65, 9.9, 32.38], [4.62, 13.02, 43.0], [1.62, 0.7, 40.82], [3.04, 13.33, 39.76], [4.62, 13.02, 38.67], [1.64, 0.67, 36.57], [4.63, 13.03, 34.44], [3.05, 13.31, 33.35], [1.61, 0.68, 32.26], [6.74, 11.18, 43.0], [6.2, 12.72, 40.82], [5.16, 11.48, 39.76], [6.74, 11.17, 38.67], [6.2, 12.7, 36.56], [6.74, 11.18, 34.45], [5.16, 11.51, 33.35], [6.2, 12.72, 32.23], [4.78, 0.08, 43.0], [4.24, 1.62, 40.82], [3.2, 0.38, 39.76], [4.78, 0.07, 38.67], [4.24, 1.6, 36.58], [4.77, 0.08, 34.45], [3.21, 0.38, 33.3], [4.3, 1.63, 32.27]], "largest_force_eV_per_A": 0.069}, "notes_on_the_results": {"warnings": ["Alone, the slab of IrAs₃ has states deep in its gap, as a face that isn't fully reconstructed does. Its bare levels, the dipole and the work may therefore be far from a real surface's, and so may the line-up where the crystals hardly bond.", "The Fermi level has reached r²SCAN's own valence band, whose carriers hold it back, so the barriers are less sure. The edges are read just behind the relaxed atoms.", "A negative barrier's size isn't reliable, since the edges were corrected after the charge had settled, and the k-mesh misses the band's extremum. It means that there is little or no barrier, and that the other is about the gap.", "The joined cell has rearranged, moving an atom of As in IrAs₃ by 1.5 Å, and another search could end elsewhere.", "The crystals have begun to react or mix, and the values include that. These atoms have lost at least half of their shortest bonds to their own crystal, and are bonded to the other: 2 As of IrAs₃ (from As to Cr).", "Alone, the slab of IrAs₃ has rearranged, moving an atom of Ir by 2.0 Å. Its bare levels are that slab's, and the work is measured against it."]}, "run_times": ["structure search with the learned potential PET-MAD and D3 (248 atoms): 522 s on 16 vCPUs (Intel Xeon).", "r²SCAN+rVV10 potentials and edges of a bulk crystal in our DFT code (16 atoms): 7 s on 16 vCPUs (AMD EPYC).", "HSE06 band edges of a bulk crystal in our DFT code (16 atoms): 31 s on 16 vCPUs (AMD EPYC).", "r²SCAN+rVV10 relaxation of a slab in our DFT code, 7 runs (120 to 248 atoms): 74 to 1,790 s each on 16 vCPUs (AMD EPYC).", "r²SCAN+rVV10 single point of a slab in our DFT code, 3 runs (248 atoms): 446 to 631 s each on 60 vCPUs (AMD EPYC, Intel Xeon).", "r²SCAN+rVV10 single point of a slab in our DFT code, 4 runs (120 to 128 atoms): 88 to 267 s each on 16 vCPUs (AMD EPYC)."]}